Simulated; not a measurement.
{"formula": "SrAu4", "space_group": "I4/mmm", "property": "orbital make-up of the electronic states", "method": {"name": "r²SCAN, with Löwdin's projections of the states", "program": "our DFT code", "known_error": "In our tests on 61 crystals, our DFT code and VASP agreed within 0.05 eV on a centre and 1 point on a share nine times in ten, but another choice of orbitals often changes a share by 10 to 60% of itself, and typically moves a centre by 0.1 eV, or by 0.3 for an early metal's d and 0.7 for a metal's p."}, "notes": ["Our DFT code projects the states on free atoms' orbitals, made orthogonal by Löwdin's method, and our own script averages over energy, so counts and shares are approximate.", "A shell's centre is the mean energy of the middle 80% of its filled states, over all its element's atoms, and its marks are the means around their 10% and 90% points. Its count includes its share of the bonds, so a formally empty shell has one too.", "Energies are from the Fermi level, and states are counted down to −12 eV. A shell may have gaps between its marks, so its centre is a mean and needn't be a level. Weight in a distant band can pull a mark far out, and the centre too.", "Densities of states are of both spins, and are converged to about 5%, except beside narrow peaks and in dips. Those at the Fermi level are averaged over about 0.1 eV, so beside a steep edge they take in its tail.", "The empty d shell of Sr is projected on for the shares, and not for the counts.", "The d shell of Sr is wide enough to take in part of the neighbours' states, so its weight at the Fermi level can be too high.", "These states are calculated without spin–orbit coupling, which would split Au 5d."], "caution": "Some of these results are doubtful; see the notes after them.", "values": {"filled_shells": {"Au 5d": {"electrons_per_atom": 9.8, "centre_eV": -4.15, "lower_mark_eV": -5.7, "upper_mark_eV": -2.5}}, "states_at_the_fermi_level_per_eV_per_atom": 0.26, "mean_states_per_eV_per_atom_in_ranges_from_the_fermi_level": {"−1.5 to 0 eV": 0.26, "−0.3 to 0 eV": 0.25, "0 to 0.3 eV": 0.28, "0 to 1.5 eV": 0.35}, "shares_at_the_fermi_level_percent": {"Sr 4d": 25, "Au 5d": 21, "the rest": 53}, "states_at_the_fermi_level_per_eV_per_atom_of_its_element": {"Sr 4d": 0.33, "Au 5d": 0.07}}, "structure": {"cell": {"a": 6.571, "c": 5.081}, "sites": [["Sr", "2a", 0, 0, 0], ["Au", "8j", 0.2011, 0.5, 0]], "relaxed_in": "r²SCAN", "starting_structure": "a guess, made by putting other elements into another crystal's structure, and relaxing or resizing it with learned potentials"}, "ground_state": {"method": "r²SCAN", "program": "our DFT code", "energy_above_hull_meV_per_atom": 61, "magnetic_order": "none"}, "notes_on_the_results": {"notes": ["Within 1.5 eV of the Fermi level the density of states, per eV and atom and averaged over about 0.1 eV, is highest (0.46) at +1.40 eV. Within 1.5 eV of the Fermi level it is lowest (0.24) at −0.40 eV.", "The rest of the states lies in shells that aren't named, such as most elements' outer s, or in no orbital, as between the atoms. At the Fermi level it is so large that the named shells are a poor description. Most metals' empty p shells aren't projected on, so their neighbours' counts and shares take in part of that weight."]}, "run_times": {"this_property": ["Our DFT code, r²SCAN single point with density of states, 2 runs (5 atoms, 9×9×9 k-mesh, 16×16×16 k-mesh for the density of states): 46 to 76 s each on 4 vCPUs (Intel Xeon).", "Of these, the runs added for the analysis of the shells (methods run: r²SCAN) used 3.1 vCPU-minutes.", "Of these, the runs added for the analysis of the Fermi level (methods run: r²SCAN) used 5.1 vCPU-minutes.", "A calculation may also rest on runs that weren't added for it."]}}